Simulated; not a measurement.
{"series": "Adsorption of the compounds MMe3 on fluorinated monoclinic HfO₂(-111), with 18.3 F per nm²", "what_changes": "the central atom M", "about": "These values are gathered from the members' own records, and the series may have further members that aren't given here. A pair of members is compared in the methods that have both. The methods disagree on it if two put it in opposite orders, each by more than any stated margin, and it's otherwise too close to tell if one is within that margin. Signs are counted likewise. A percentage is null where the mean size is within the margin. Agreement between methods doesn't show that they're right.", "quantities": [{"quantity": "adsorption energy, in eV", "methods_and_checks": ["Plane-wave PAW DFT, with one adsorbate in a periodic slab's cell. A learned potential proposed the poses, r²SCAN+rVV10 relaxed the best, and the other functionals took its lowest structure, which they relaxed again on metals and left as it was elsewhere, so another form may be lower in them. Each value is for the lowest structure found in which the adsorbate stays whole, counted from the clean slab and the free adsorbate, and is negative for binding. A member that reacted in every start, or in effect in its lowest structure, is missing. Reactions weren't searched for and no barrier was calculated, so a member with no remark on a lower product may be only metastable too. Members can also differ in their cell, as each one's coverage shows, and unlike surfaces in their slab's thickness and in how fully they're ended."], "members": [{"member": "BMe3", "note": "0.8 per nm²; no bond to the surface; counted from a metastable form of the clean slab; its class is unchecked against measurements", "r²SCAN+rVV10": -0.43, "rev-vdW-DF2": -0.32, "RPBE-D3": -0.33, "HSE06-D3": -0.47, "ωB97M-V": -0.46}, {"member": "AlMe3", "note": "0.8 per nm²; C bonded to the surface's Hf at 2.31 Å, with 1 Al–C bond much stretched, with 3 Hf–F bonds of the slab opened; counted from a metastable form of the clean slab; counted from the monomer, though its vapour can be largely dimers; the search also met a lower product of a reaction, at -1.73 eV in r²SCAN+rVV10; its class is unchecked against measurements; its own record has a doubt", "r²SCAN+rVV10": -0.94, "rev-vdW-DF2": -0.63, "RPBE-D3": -0.4, "HSE06-D3": -1.03, "ωB97M-V": -0.98}, {"member": "GaMe3", "note": "0.8 per nm²; C bonded to the surface's Hf at 2.56 Å, with 3 Hf–O and 4 Hf–F bonds of the slab opened; counted from a metastable form of the clean slab; its class is unchecked against measurements", "r²SCAN+rVV10": -0.83, "rev-vdW-DF2": -0.76, "HSE06-D3": -0.97, "ωB97M-V": -0.87}, {"member": "InMe3", "note": "0.8 per nm²; C bonded to the surface's Hf at 2.29 Å, with 1 In–C bond much stretched, with 3 Hf–F bonds of the slab opened; counted from a metastable form of the clean slab; the search also met a lower product of a reaction, at -1.41 eV in r²SCAN+rVV10; its class is unchecked against measurements; its own record has a doubt", "rev-vdW-DF2": -0.69, "RPBE-D3": -0.44, "HSE06-D3": -1.05, "ωB97M-V": -0.99}]}]}